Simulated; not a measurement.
{"material": "P-3m1 Bi₄GeTe₇(0001) on R-3m Bi₄Te₃(10-14)", "family": "junctions of semiconductors and insulators", "design": {"substrate": "Bi4Te3", "film": "Bi4GeTe7", "fit": 1}, "method": "Our DFT code. r²SCAN+rVV10 with PAW at 480 eV and a dipole correction, on two stoichiometric slabs that meet at one interface, in vacuum. A metal's slab is about 12 Å thick, and another's about 18 to 22 Å, or less in the densest crystals. The learned potential PET-MAD, with D3, thins the strained film, relaxes each slab's far face, and searches the placings of a few stored endings. It moves a magnetic metal, and some other magnets, only as a whole, and those thin as a usual metal does. For up to three pairs of endings, DFT then relaxes up to 6 Å on each side of the interface, with the rest of the film rigid, and the same atoms of each slab alone. The values are those of the pair with the highest work of separation less the cost of its two cuts, which is the potential's less what the bare slabs gain in DFT. Band edges are the unstrained bulk crystals' in HSE06, plus spin–orbit shifts from r²SCAN in VASP where an element is as heavy as Cu (in a magnet, only with Se, Br, Te or I). They are lined up by the atoms' potentials in each slab's middle, and followed to the interface along any field there. Where a metal's carriers enter r²SCAN's own bands, they are read just behind the relaxed atoms. The crystals were relaxed once beforehand in VASP's r²SCAN+rVV10, and PET-MAD ranked their faces.", "check_against_measurements": {"summary": "The valence offsets were compared with published measurements on 103 pairs, whatever face was measured, and the conduction offsets on 40, many of them derived from measured gaps. They were 0.91 and 0.93 eV off (root mean square). Half of the valence offsets were within 0.38 eV, but 19 missed by over 1 eV, and the worst by 3.9 eV. Sorted afterwards, those with a face that is said to be made neutral by a partly filled plane, or with a warning of a field, did no better than predicting no change, and those with a gap of over 6 eV were about 1.2 eV off. The work and the dipole are unchecked. About a fifth of the library was added after this comparison: most of its magnets, ordered alloys and semimetals, every crystal of over 24 atoms, and those with Pr, Nd or a noble gas.", "properties": {"valence offset": {"bar": "missed, with a mean error in a change of 0.92 eV, against a bar of 0.35 and 1.76 for predicting no change", "least_change_taken_as_resolved": "0.95 eV"}, "conduction offset": {"bar": "missed, with a mean error in a change of 0.70 eV, against a bar of 0.35 and 1.42 for predicting no change", "least_change_taken_as_resolved": "0.95 eV"}}}, "known_limit": "Our DFT code often warns that a k-mesh, which is shifted off Γ, lacks the crystal's symmetry. For 107 bulk crystals with that warning, the HSE06 gaps were within 0.1 eV of VASP's. Its effect on the slabs is untested.", "no_result": "The band edges of bulk Bi₄GeTe₇ couldn't be calculated, so no DFT was run on the interface. The electrons did not reach self-consistency.", "run_times": ["structure search with the learned potential PET-MAD and D3 (97 atoms): 100 s on 16 vCPUs (Intel Xeon).", "r²SCAN+rVV10 potentials and edges of a bulk crystal in our DFT code, 2 runs (7 to 12 atoms): 6 to 7 s each on 16 vCPUs (AMD EPYC).", "HSE06 band edges of a bulk crystal in our DFT code, 2 runs (7 to 12 atoms): 14 to 29 s each on 16 vCPUs (AMD EPYC)."]}